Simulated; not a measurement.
{"property": "cleavage with guests", "host": "Cu", "host_structure": "fcc", "plane": "(1 1 1)", "guest": "In on Cu sites", "coverage": "9.04 per nm², which is 1 in 2 of the plane's own cells", "series": ["The cleavage of fcc Cu on (1 1 1), with guests on Cu sites, 1 in 2 cells", "The cleavage of fcc Cu on (1 1 1), with In on Cu sites"], "definition": "The guests lie in an ordered sheet at the cut. The work of separation is the energy to part the crystal at a cut, per unit area, and so is the sum of the two new faces' energies. The rigid one moves the two sides apart with no atom relaxed, and the traction is its slope with the opening. The relaxed work's change for each guest is the guest's energy on the new face less that in the crystal, which is the segregation energy in Rice and Wang's theory of embrittlement. A negative one weakens the crystal. The number of guests is fixed, as in a fast fracture, and every cell is neutral. The relaxed work takes them from their lowest form in the crystal to their lowest on a face, and the rigid one parts the crystal as it has relaxed around them. The rigid values are those of one cut. The cut one layer further along, or one that leaves the guests on the other half, can be weaker. Other defects of the same atoms in the crystal, such as an interstitial guest beside a vacancy, weren't searched, and may be lower. The z axis is the plane's normal, so a slab's upper face is (1 1 1).", "method": "r²SCAN in VASP 6.6.1 (a patched build), on 14 sites that are 14.4 Å thick, in a cell of 2.53 × 4.38 Å, with about 12.5 Å of vacuum once they're apart. The learned potential PET-MAD ranked the plane's cuts, of which r²SCAN's lowest was taken, and searched the clean faces for a reconstruction in this cell. It then relaxed the guest from the faces' outermost Cu sites, and from each sort of Cu site in the crystal, in 22 relaxations. r²SCAN relaxed the lowest forms, and every value and structure here is DFT's. In the crystal the plane's lattice and the cell's lean were held, and its height relaxed on the coarser mesh, so the traction at no opening isn't quite zero. The guest was given no moment of its own in its relaxations. Proposed forms in which a layer peels off, or a whole dense plane of a clean face slides onto other sites, were left out, since in a metastable crystal they begin another phase. The slab's middle, with 2 of its atoms, was held as in the crystal. The rest was relaxed on 72 k-points, and the energy is on 216 k-points, with Methfessel–Paxton smearing of 0.3 eV and, where its faces differ, a dipole correction. A relaxation had that only if the slab has a gap and its two vacuum levels differ by over 1 eV. The closed cell has the same points in the plane, and its cut was opened by lengthening its third vector, with fewer points along that as it opens, which can move the curve's tail by up to 3% of the work. All values are from plane waves to 600 eV and the PAW datasets Cu_GW and In_d_GW. Stresses were corrected for the basis's Pulay stress. The clean cells were run without spin. PBEsol, RPBE and r²SCAN+rVV10 repeated the key energies, and the traction at r²SCAN's peak, as single points on its structures, strained to their own lattices, but for r²SCAN+rVV10, which is on r²SCAN's. The other functionals had the starting moments of r²SCAN's magnetic states, and tried no others. Bader's charges are from critic2. Neighbours are listed out to 3.08 Å, or to 1.22 times the nearest one's distance if that is more, and gaps are those on the k-mesh. There is no spin–orbit coupling, zero-point motion or temperature.", "known_errors": "On the cases calculated so far, the main method missed its check against published measurements, most of them taken from abstracts or at second hand: against solutes' measured enthalpies of segregation to elements' surfaces, the sign was right in 63 of 69. The size was off by 85% (0.33 eV) at the median of 30, and typically 1.7 times the measured one, and the order was right in 87% of the pairs whose measurements differ by over 30%. In a few tests, a finer k-mesh, a thicker slab or single points in a second code, our DFT code, moved a guest's change in the relaxed work by about 0.01 eV, or under 1% of its cell's work. A harder search of 9 random cases moved none by over 0.01 eV. Those forms are included, but a face, or a guest on a site, may have a lower one too. The changes in the rigid work and the traction depend far more on the guest's form, and on how it lies to the cut: with N in AlN, two equally low forms give the first as 0.0 and −1.0 eV. ", "change_in_the_relaxed_work_eV_per_guest": {"r2SCAN": -1.24, "PBEsol": -1.17, "RPBE": -0.98, "r2SCAN+rVV10": -1.24}, "agreement_on_that_change": "The methods agree on the sign. They span 0.26 eV, or 22% of their mean size.", "change_in_the_relaxed_work_percent": {"r2SCAN": -57.0, "PBEsol": -51.6, "RPBE": -60.2, "r2SCAN+rVV10": -48.1}, "change_in_the_rigid_work_eV_per_guest": {"r2SCAN": -0.94, "PBEsol": -0.9, "RPBE": -0.75, "r2SCAN+rVV10": -0.96}, "change_in_the_peak_traction_percent": {"r2SCAN": -43.0, "PBEsol": -38.0, "RPBE": -41.5, "r2SCAN+rVV10": -40.0}, "agreement_on_the_traction's_change": "The methods agree on the sign. They span 5 percentage points, or 12% of their mean size.", "relaxed_work_of_separation_J_per_m2": {"with_guests": {"r2SCAN": 1.353, "PBEsol": 1.591, "RPBE": 0.885, "r2SCAN+rVV10": 1.935}, "clean": {"r2SCAN": 3.14, "PBEsol": 3.29, "RPBE": 2.23, "r2SCAN+rVV10": 3.73}}, "peak_traction_GPa": {"with_guests": {"r2SCAN": 12.7, "PBEsol": 14.6, "RPBE": 10.1, "r2SCAN+rVV10": 14.5}, "clean": {"r2SCAN": 22.2, "PBEsol": 23.6, "RPBE": 17.3, "r2SCAN+rVV10": 24.1}}, "cut": {"bonds_broken_in_the_cell": "6 Cu–Cu of 2.53 Å", "outermost_atoms": "2 Cu on both faces", "gap_between_its_atomic_planes_ang": 2.06}, "perfect_crystal_r2SCAN": {"space_group": "Fm-3m (225)", "conventional_cell_to_which_the_indices_refer": {"a_ang": 3.573}, "atoms": [{"element": "Cu", "neighbours_ang": "12 Cu at 2.527", "bader_charge_e": 0.0}]}, "guest_in_the_crystal_r2SCAN": {"distance_from_the_cut's_middle_ang": 1.17, "neighbours_ang": "4 Cu at 2.527, 2 In at 2.527, 2 Cu at 2.744, 4 Cu at 2.776", "bader_charge_e": 0.31, "expansion_along_the_normal_ang": 0.52, "starts_on_the_coarser_mesh": [{"start": "one of the search's", "ended": "as the one given"}], "structure": {"cell_ang": [[2.527, 0.0, 0.0], [0.0, 4.376, 0.0], [-1.263, 0.729, 14.96]], "atoms_ang": ["Cu 1.263 0.734 1.292", "Cu 2.527 1.452 3.330", "Cu 3.790 2.187 5.380", "Cu 5.053 2.919 7.442", "Cu 6.317 3.654 9.492", "Cu 7.580 4.372 11.531", "Cu 2.527 2.884 1.234", "Cu 3.790 3.632 3.307", "Cu 5.053 4.372 5.378", "Cu 6.317 5.111 7.444", "Cu 7.580 5.850 9.515", "Cu 8.844 6.598 11.588", "Cu 10.107 7.294 13.891", "In 8.844 5.106 13.891"]}}, "guest_on_a_face_r2SCAN": {"face": "upper", "height_over_the_host's_outermost_atom_ang": 0.82, "neighbours_ang": "2 In at 2.527, 4 Cu at 2.656", "bader_charge_e": 0.24, "work_function_eV": {"upper_face": 4.01, "lower_face": 4.85}, "starts_on_the_coarser_mesh": [{"start": "one of the search's", "ended": "as the one given"}], "structure": {"cell_ang": [[2.527, 0.0, 0.0], [0.0, 4.376, 0.0], [0.0, 0.0, 24.9]], "atoms_ang": ["Cu 1.263 0.727 6.297", "Cu 2.527 1.456 8.336", "Cu 3.790 2.189 10.387", "Cu 5.053 2.918 12.439", "Cu 6.317 3.653 14.501", "Cu 7.580 4.394 16.575", "Cu 2.527 2.915 6.298", "Cu 3.790 3.645 8.338", "Cu 5.053 4.377 10.387", "Cu 6.317 5.106 12.439", "Cu 7.580 5.836 14.490", "Cu 8.844 6.557 16.532", "Cu 10.107 7.271 18.545", "In 8.844 5.084 19.363"]}}, "clean_slab_r2SCAN": {"work_function_eV": 4.84, "largest_move_from_the_crystal's_sites_ang": 0.03}, "rigid_opening_with_guests_r2SCAN": {"columns": ["opening_ang", "energy_J_per_m2", "traction_GPa"], "rows": ["0 | 0.0 | 0.1", "0.25 | 0.164 | 10.9", "0.45 | 0.405 | 12.7", "0.65 | 0.656 | 12.1", "0.9 | 0.939 | 10.3", "1.4 | 1.343 | 5.91", "2.2 | 1.625 | 1.9", "apart | 1.782 | –"]}, "rigid_opening_clean_r2SCAN": {"columns": ["opening_ang", "energy_J_per_m2", "traction_GPa"], "rows": ["0 | 0.0 | -0.06", "0.25 | 0.278 | 18.6", "0.45 | 0.699 | 22.2", "0.65 | 1.139 | 21.2", "0.9 | 1.627 | 17.7", "1.4 | 2.323 | 10.6", "2.2 | 2.87 | 4.18", "apart | 3.151 | –"]}, "run_times": ["r²SCAN relaxation of the crystal, in VASP (1 atoms): 227 s on 16 vCPUs (AMD EPYC).", "a search of cuts and their faces on the learned potential PET-MAD (7 atoms): 66 s on 16 vCPUs (Intel Xeon).", "r²SCAN relaxation of a slab, in VASP, 3 runs (7 to 14 atoms): 104 to 368 s each on 16 vCPUs (AMD EPYC).", "r²SCAN relaxation of a slab, from a shake, in VASP, 2 runs (7 to 14 atoms): 236 to 583 s each on 16 vCPUs (AMD EPYC).", "a search of faces in a wider cell on the learned potential PET-MAD (14 atoms): 86 s on 16 vCPUs (Intel Xeon).", "a search of a guest's sites on the learned potential PET-MAD (14 atoms): 70 s on 16 vCPUs (AMD EPYC).", "r²SCAN single point of the closed cell, in VASP, 3 runs (14 atoms): 194 to 1,201 s each on 16 vCPUs (AMD EPYC, Intel Xeon).", "r²SCAN single point of a slab, in VASP, 4 runs (14 atoms): 436 to 742 s each on 16 vCPUs (AMD EPYC, Intel Xeon).", "r²SCAN single point of a partly opened cut, in VASP, 12 runs (14 atoms): 515 to 1,154 s each on 16 vCPUs (AMD EPYC, Intel Xeon).", "PBEsol relaxation of the crystal, in VASP (1 atoms): 38 s on 16 vCPUs (AMD EPYC).", "PBEsol single point of the closed cell, in VASP, 2 runs (14 atoms): 347 to 600 s each on 16 vCPUs (AMD EPYC, Intel Xeon).", "PBEsol single point of a slab, in VASP, 4 runs (14 atoms): 268 to 428 s each on 16 vCPUs (AMD EPYC, Intel Xeon).", "PBEsol single point of a partly opened cut, in VASP, 2 runs (14 atoms): 470 to 579 s each on 16 vCPUs (AMD EPYC).", "RPBE relaxation of the crystal, in VASP (1 atoms): 43 s on 16 vCPUs (AMD EPYC).", "RPBE single point of the closed cell, in VASP, 2 runs (14 atoms): 571 to 603 s each on 16 vCPUs (Intel Xeon).", "RPBE single point of a slab, in VASP, 4 runs (14 atoms): 303 to 544 s each on 16 vCPUs (AMD EPYC, Intel Xeon).", "RPBE single point of a partly opened cut, in VASP, 2 runs (14 atoms): 465 to 707 s each on 16 vCPUs (AMD EPYC).", "r²SCAN+rVV10 single point of the closed cell, in VASP, 2 runs (14 atoms): 697 to 731 s each on 16 vCPUs (AMD EPYC, Intel Xeon).", "r²SCAN+rVV10 single point of a slab, in VASP, 4 runs (14 atoms): 499 to 1,197 s each on 16 vCPUs (AMD EPYC, Intel Xeon).", "r²SCAN+rVV10 single point of a partly opened cut, in VASP, 2 runs (14 atoms): 907 to 1,044 s each on 16 vCPUs (AMD EPYC, Intel Xeon).", "r²SCAN relaxation of the crystal with its guest, in VASP (14 atoms): 531 s on 16 vCPUs (AMD EPYC)."]}